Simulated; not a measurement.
{"formula": "Ba3MgRhO6", "space_group": "R-3c", "property": "a calculation that gave no result", "of": {"calculation": "magnetocrystalline anisotropy", "settings": {"functional": "r2SCAN", "self-consistent": false}}, "method": {"name": "magnetocrystalline anisotropy, for the crystal as relaxed in r²SCAN", "program": "dft"}, "notes": ["The remaining notes are on the crystal's structure and ground state.", "r²SCAN can choose the wrong magnetic order, or give one to a crystal that really has none."], "caution": "The crystal's structure or ground state is in some doubt; see the notes after the results.", "structure": {"cell": {"a": 10.175, "c": 11.232}, "sites": [["Ba", "18e", 0.3642, 0, 0.25], ["Mg", "6a", 0, 0, 0.25], ["Rh", "6b", 0, 0, 0], ["O", "36f", 0.0184, 0.1623, 0.3853]], "relaxed_in": "r²SCAN", "starting_structure": "a guess, made by putting other elements into another crystal's structure, and relaxing or resizing it with learned potentials"}, "ground_state": {"method": "r²SCAN", "program": "dft", "energy_above_hull_meV_per_atom": 0, "magnetic_order": "ferromagnetic", "kind_of_order_is_decided_in_this_method": false}, "notes_on_the_results": {"notes": ["The anisotropy is not settled, since second variation couldn't be solved, and self-consistent runs alone aren't made for an order of so low a symmetry. The finest k-mesh has 45 points, with a smearing of 0.05 eV.", "The remaining notes are on the crystal's structure and ground state.", "The magnetic order is undecided, since the lowest states are too close to rank with confidence.", "A distortion to a lower symmetry strains the crystal by up to 1.1% and shifts atoms by up to 0.04 Å, which is averaged out in the structure that is given.", "Without a U, the gap in r²SCAN of a compound with moments on an open d shell can be several times too narrow.", "The ground state leaves out spin–orbit coupling, which is strong on Rh, and can change or remove the moments, and with them the order and any gap."]}, "run_times": {"this_calculation": ["r²SCAN single point with force-theorem magnetic anisotropy, stopped by an error (22 atoms, 45 k-points, spin-polarised): 63 s on 16 vCPUs (AMD EPYC).", "r²SCAN single point (22 atoms, 45 k-points, spin-polarised): 21 s on 16 vCPUs (AMD EPYC).", "pymatgen, Ewald sums of magnetic dipoles: 1 s on 4 vCPUs (Intel Xeon).", "Together these used 22 vCPU-minutes."]}}